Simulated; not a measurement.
{"subject": "Diffusion of Re along the (10-12)[1-210] symmetric tilt boundary of Ru (hcp)", "series": ["Solutes and the host's own atoms diffusing along the (10-12)[1-210] symmetric tilt boundary of Ru (hcp), in which the moving element changes", "Diffusion of Re along grain boundaries of Ru (hcp), in which the boundary changes", "Diffusion of Re along the (10-12)[1-210] symmetric tilt boundary of metals, in which the host changes"], "method": "Plane-wave PAW r²SCAN, at a cutoff of 450 eV, with no spin–orbit coupling, zero-point energy, tunnelling or entropy. The periodic cell has 128 sites and one defect, 8.3 Å from its images. Its size is fixed, as are the atoms at its second boundary, 12.7 Å away. The perfect crystal's cell has 96 sites, and meshes that are about as dense. A learned potential proposed the defect's forms and the hops between them, some of several atoms at once, within about 4.5 Å of the boundary. An optimiser of ours then relaxed on r²SCAN's forces the forms that might be lowest, and the forms and saddles of the lowest routes, aiming at 0.03 eV/Å, on 6 k-points and with a Gaussian smearing of 0.25 eV. Those runs had no spin. It passed by those of the host's hops that the potential, corrected by the case's DFT results, put about 0.3 eV or more under their route's top. Hops in which atoms pass from site to site in a ring round the cell were left out. Each relaxed hop was traced from end to end, in steps that move no atom by more than about 1 Å, so a short one may have no points but its ends and its top. No frequencies were calculated. Each energy is a single point on 36 k-points, with a search for lower electronic states, extrapolated from a smearing of 0.15 eV. There the program solves a few k-points and interpolates to the rest, and the search's trials take a coarser mesh. The other methods are such single points on r²SCAN's deciding structures, on 36 k-points, scaled to their own volume of Ru: PBEsol (360 eV, lengths × 0.9954) and RPBE (360 eV, lengths × 1.0116). Lengths, charges and moments are r²SCAN's. A route is a chain of hops that carries Re on without end, at least partly along the named direction, and its migration barrier is its highest point over that defect's lowest form. A guest and its vacancy or extra atom travel together, within about half the cell's width, so routes on which they part are left out. Each activation energy counts from the lowest state in its own cell, so where the boundary binds the mover it can have a higher one than the crystal and still carry more. An activation energy adds the cost of forming that defect from the lowest state of Re in the same cell, with the host's atoms taken from or given to the perfect crystal.", "known_errors": "In random cases without a gap, a second search, twice as hard and on another potential, changed the easiest direction's value by 0.03 eV on average (2% of the mean value), and by over 0.1 eV in 4 of 32, and the other direction's by 0.02 eV on average (1% of the mean value), and by over 0.1 eV in 3 of 32. In tests, mostly of metals' grain boundaries, a new search in a cell of about twice the area changed the easiest direction's value by 0.15 eV on average (8% of the mean value), and by over 0.1 eV in 7 of 12, and the other direction's by 0.13 eV on average (6% of the mean value), and by over 0.1 eV in 3 of 11. One ordered boundary or interface at 0 K isn't a real one, which is more disordered and has many routes.", "lab_check": "This sort missed its lab check, of activation energies in metals. Differences between guests in one metal were off by 0.41 eV, or 148% of their measured size. Differences between metals' self-diffusion were off by 0.50 eV, or 54% of their measured size. Most guests' measurements are of the triple product, which includes segregation, and were compared with the route's top over the guest in the perfect crystal. The median of three of our higher-energy boundaries stood for a polycrystal. Each was taken in its easiest direction, though a real polycrystal needs the harder ones too.", "clean_boundary": {"method": "r²SCAN", "crystal": "hcp", "disorientation_deg": 84.59, "energy_J_m2": 0.97, "excess_volume_A": 0.09, "work_of_separation_J_m2": 5.69, "roomiest_hole_radius_A": 1.89, "roomiest_hole_radius_in_the_bulk_A": 1.89, "repeat_in_coincidence_cells": 1, "found_by": "A search of 2,447 trials on interatomic potentials, ranked by the learned PET-MAD, varied the grains' slide, the boundary's number of atoms and its repeat, at the crystal's composition. r²SCAN relaxed the lowest candidates, and this is the lowest of those that ended soundly, or the simplest that ties with it."}, "in_the_perfect_crystal": [{"defect": "Re on a site", "searched": {"PET-MAD": {"starts": 5, "forms": 1}, "r²SCAN": {"forms": 1}}, "forms": [{"form": "A", "Re": {"neighbours_A": {"Ru": [2.64, 2.64, 2.64, 2.64, 2.64, 2.64, 2.71, 2.71, 2.71, 2.71, 2.71, 2.71]}, "next_atom_beyond_those_A": 3.78, "Voronoi_volume_A3": 13.5, "from_the_nearest_Ru_site_A": 0.0, "Bader_charge_e": 0.35}, "over_the_lowest_form_eV": {"r²SCAN": 0.0}}], "lowest_form_over_the_lowest_state_of_Re_here_eV": {"r²SCAN": 0.0, "PBEsol": 0.0, "RPBE": 0.0}}, {"defect": "Re in place of Ru, with one Ru vacancy", "searched": {"PET-MAD": {"starts": 40, "forms": 13, "paths": 31}, "r²SCAN": {"forms": 12, "paths": 2, "further_tops_looked_at": 2}}, "forms": [{"form": "A", "Re": {"neighbours_A": {"Ru": [2.64, 2.64, 2.64, 2.64, 2.64, 2.65, 2.71, 2.71, 2.71, 2.71, 2.72, 2.72]}, "next_atom_beyond_those_A": 3.77, "Voronoi_volume_A3": 13.6, "from_the_nearest_Ru_site_A": 0.0, "Bader_charge_e": 0.38}, "emptiest_Ru_site_before_it_was_emptied": {"neighbours_A": {"Ru": [2.64, 2.64, 2.64, 2.64, 2.64, 2.64, 2.7, 2.7, 2.7, 2.7, 2.7, 2.7]}, "next_atom_beyond_those_A": 3.78, "Voronoi_volume_A3": 13.5}, "nearest_atom_to_that_site_now_A": 2.61, "Re_to_that_A": 5.41, "over_the_lowest_form_eV": {"r²SCAN": 0.0}}, {"form": "B", "Re": {"neighbours_A": {"Ru": [2.64, 2.64, 2.64, 2.65, 2.65, 2.66, 2.69, 2.7, 2.71, 2.71, 2.71, 2.72]}, "next_atom_beyond_those_A": 3.77, "Voronoi_volume_A3": 13.5, "from_the_nearest_Ru_site_A": 0.02, "Bader_charge_e": 0.36}, "emptiest_Ru_site_before_it_was_emptied": {"neighbours_A": {"Ru": [2.64, 2.64, 2.64, 2.64, 2.64, 2.64, 2.7, 2.7, 2.7, 2.7, 2.7, 2.7]}, "next_atom_beyond_those_A": 3.78, "Voronoi_volume_A3": 13.5}, "nearest_atom_to_that_site_now_A": 2.6, "Re_to_that_A": 5.03, "over_the_lowest_form_eV": {"r²SCAN": 0.01}}, {"form": "C", "Re": {"neighbours_A": {"Ru": [2.63, 2.63, 2.64, 2.64, 2.64, 2.65, 2.71, 2.71, 2.71, 2.71, 2.71, 2.72]}, "next_atom_beyond_those_A": 3.78, "Voronoi_volume_A3": 13.5, "from_the_nearest_Ru_site_A": 0.02, "Bader_charge_e": 0.34}, "emptiest_Ru_site_before_it_was_emptied": {"neighbours_A": {"Ru": [2.64, 2.64, 2.64, 2.64, 2.64, 2.64, 2.7, 2.7, 2.7, 2.7, 2.7, 2.7]}, "next_atom_beyond_those_A": 3.78, "Voronoi_volume_A3": 13.5}, "nearest_atom_to_that_site_now_A": 2.61, "Re_to_that_A": 3.76, "over_the_lowest_form_eV": {"r²SCAN": 0.04}}, {"form": "D", "Re": {"neighbours_A": {"Ru": [2.63, 2.63, 2.63, 2.63, 2.65, 2.65, 2.65, 2.71, 2.71, 2.75, 2.75]}, "next_atom_beyond_those_A": 3.74, "Voronoi_volume_A3": 14.6, "from_the_nearest_Ru_site_A": 0.05, "Bader_charge_e": 0.34}, "emptiest_Ru_site_before_it_was_emptied": {"neighbours_A": {"Ru": [2.64, 2.64, 2.64, 2.64, 2.64, 2.64, 2.7, 2.7, 2.7, 2.7, 2.7, 2.7]}, "next_atom_beyond_those_A": 3.78, "Voronoi_volume_A3": 13.5}, "nearest_atom_to_that_site_now_A": 2.6, "Re_to_that_A": 2.6, "over_the_lowest_form_eV": {"r²SCAN": 0.08}}], "lowest_form_over_the_lowest_state_of_Re_here_eV": {"r²SCAN": 2.83, "PBEsol": 3.06, "RPBE": 2.67}, "main_hops": [{"hop": 1, "between_forms": ["D", "D"], "atoms_that_move_A": [["Re", 2.55]], "Re_at_the_top": {"neighbours_A": {"Ru": [2.45, 2.45, 2.45, 2.45]}, "next_atom_beyond_those_A": 2.97, "Voronoi_volume_A3": 17.2, "Bader_charge_e": 0.36}, "top_over_its_two_ends_eV": {"r²SCAN": [2.37, 2.37]}, "top_over_the_lowest_form_eV": {"r²SCAN": 2.45}}, {"hop": 2, "between_forms": ["D", "one that isn't listed"], "atoms_that_move_A": [["Ru", 2.58]], "Ru_at_the_top": {"neighbours_A": {"Re": [2.43], "Ru": [2.46, 2.46, 2.49]}, "next_atom_beyond_those_A": 2.93, "Voronoi_volume_A3": 17.3, "Bader_charge_e": 0.02}, "top_over_the_lowest_form_eV": {"r²SCAN": 2.46}}], "lowest_route_in_any_direction": {"hops_in_a_repeat": 6, "repeat_A": 4.26, "highest_hop": 2, "migration_barrier_eV": {"r²SCAN": 2.46, "PBEsol": 2.54, "RPBE": 2.28}}}, {"defect": "Re as an interstitial, or on a site beside an interstitial Ru atom", "not_calculated": "The learned potential put this defect's forms, and any routes that it found, over 1 eV above another's."}], "at_the_boundary": [{"defect": "Re on a site", "searched": {"PET-MAD": {"starts": 22, "forms": 6}, "r²SCAN": {"forms": 6}}, "forms": [{"form": "A", "Re": {"height_A": 2.92, "neighbours_A": {"Ru": [2.6, 2.6, 2.63, 2.63, 2.63, 2.65, 2.65, 2.71, 2.72, 2.75, 2.75, 2.91]}, "next_atom_beyond_those_A": 3.77, "Voronoi_volume_A3": 13.6, "from_the_nearest_Ru_site_A": 0.01, "Bader_charge_e": 0.34}, "over_the_lowest_form_eV": {"r²SCAN": 0.0}}, {"form": "B", "Re": {"height_A": 0.0, "neighbours_A": {"Ru": [2.53, 2.53, 2.53, 2.53, 2.59, 2.64, 2.64, 2.64, 2.64, 2.73, 2.74]}, "next_atom_beyond_those_A": 3.56, "Voronoi_volume_A3": 13.0, "from_the_nearest_Ru_site_A": 0.01, "Bader_charge_e": 0.36}, "over_the_lowest_form_eV": {"r²SCAN": 0.04}}, {"form": "C", "Re": {"height_A": 0.0, "neighbours_A": {"Ru": [2.6, 2.67, 2.67, 2.67, 2.67, 2.69, 2.69, 2.92, 2.92, 2.92, 2.92, 2.93, 2.93]}, "next_atom_beyond_those_A": 3.74, "Voronoi_volume_A3": 14.7, "from_the_nearest_Ru_site_A": 0.01, "Bader_charge_e": 0.32}, "over_the_lowest_form_eV": {"r²SCAN": 0.07}}], "lowest_form_over_the_lowest_state_of_Re_here_eV": {"r²SCAN": 0.0, "PBEsol": 0.0, "RPBE": 0.0}}, {"defect": "Re in place of Ru, with one Ru vacancy", "searched": {"PET-MAD": {"starts": 122, "forms": 105, "paths": 217}, "r²SCAN": {"forms": 19, "paths": 9, "further_tops_looked_at": 2}}, "forms": [{"form": "A", "Re": {"height_A": 2.86, "neighbours_A": {"Ru": [2.57, 2.63, 2.63, 2.65, 2.66, 2.66, 2.66, 2.71, 2.72, 2.75, 2.77, 2.85]}, "next_atom_beyond_those_A": 3.77, "Voronoi_volume_A3": 13.7, "from_the_nearest_Ru_site_A": 0.07, "Bader_charge_e": 0.36}, "emptiest_Ru_site_before_it_was_emptied": {"height_A": 0.0, "neighbours_A": {"Ru": [2.53, 2.53, 2.53, 2.53, 2.59, 2.64, 2.64, 2.64, 2.64, 2.7, 2.7]}, "next_atom_beyond_those_A": 3.55, "Voronoi_volume_A3": 12.9}, "nearest_atom_to_that_site_now_A": 2.4, "Re_to_that_A": 4.87, "over_the_lowest_form_eV": {"r²SCAN": 0.0}}, {"form": "B", "Re": {"height_A": 3.38, "neighbours_A": {"Ru": [2.62, 2.64, 2.64, 2.65, 2.65, 2.66, 2.66, 2.67, 2.71, 2.71, 2.75, 2.75]}, "next_atom_beyond_those_A": 3.77, "Voronoi_volume_A3": 13.5, "from_the_nearest_Ru_site_A": 0.06, "Bader_charge_e": 0.34}, "emptiest_Ru_site_before_it_was_emptied": {"height_A": 0.0, "neighbours_A": {"Ru": [2.53, 2.53, 2.53, 2.53, 2.59, 2.64, 2.64, 2.64, 2.64, 2.7, 2.7]}, "next_atom_beyond_those_A": 3.55, "Voronoi_volume_A3": 12.9}, "nearest_atom_to_that_site_now_A": 2.4, "Re_to_that_A": 3.49, "over_the_lowest_form_eV": {"r²SCAN": 0.06}}, {"form": "C", "Re": {"height_A": 1.83, "neighbours_A": {"Ru": [2.5, 2.58, 2.6, 2.65, 2.65, 2.68, 2.71, 2.74, 2.76, 2.8, 2.88]}, "next_atom_beyond_those_A": 3.66, "Voronoi_volume_A3": 14.6, "from_the_nearest_Ru_site_A": 0.14, "Bader_charge_e": 0.35}, "emptiest_Ru_site_before_it_was_emptied": {"height_A": 0.0, "neighbours_A": {"Ru": [2.53, 2.53, 2.53, 2.53, 2.59, 2.64, 2.64, 2.64, 2.64, 2.7, 2.7]}, "next_atom_beyond_those_A": 3.55, "Voronoi_volume_A3": 12.9}, "nearest_atom_to_that_site_now_A": 2.4, "Re_to_that_A": 2.4, "over_the_lowest_form_eV": {"r²SCAN": 0.11}}, {"form": "D", "Re": {"height_A": 0.25, "neighbours_A": {"Ru": [2.59, 2.59, 2.62, 2.63, 2.63, 2.64, 2.64, 2.71, 2.71, 2.73, 2.73, 2.9]}, "next_atom_beyond_those_A": 3.77, "Voronoi_volume_A3": 13.5, "from_the_nearest_Ru_site_A": 0.34, "Bader_charge_e": 0.35}, "emptiest_Ru_site_before_it_was_emptied": {"height_A": 2.92, "neighbours_A": {"Ru": [2.6, 2.6, 2.63, 2.63, 2.63, 2.65, 2.65, 2.7, 2.7, 2.74, 2.74, 2.94]}, "next_atom_beyond_those_A": 3.77, "Voronoi_volume_A3": 13.6}, "nearest_atom_to_that_site_now_A": 2.28, "Re_to_that_A": 4.1, "over_the_lowest_form_eV": {"r²SCAN": 0.59}}, {"form": "E", "Re": {"height_A": 1.33, "neighbours_A": {"Ru": [2.51, 2.58, 2.63, 2.65, 2.66, 2.66, 2.72, 2.73, 2.79, 2.8, 2.81]}, "next_atom_beyond_those_A": 3.58, "Voronoi_volume_A3": 14.6, "from_the_nearest_Ru_site_A": 0.41, "Bader_charge_e": 0.33}, "emptiest_Ru_site_before_it_was_emptied": {"height_A": 2.92, "neighbours_A": {"Ru": [2.6, 2.6, 2.63, 2.63, 2.63, 2.65, 2.65, 2.7, 2.7, 2.74, 2.74, 2.94]}, "next_atom_beyond_those_A": 3.77, "Voronoi_volume_A3": 13.6}, "nearest_atom_to_that_site_now_A": 2.27, "Re_to_that_A": 2.37, "over_the_lowest_form_eV": {"r²SCAN": 0.62}}, {"form": "F", "Re": {"height_A": 0.14, "neighbours_A": {"Ru": [2.45, 2.55, 2.58, 2.58, 2.59, 2.6, 2.65, 2.69, 2.71, 2.84]}, "next_atom_beyond_those_A": 3.4, "Voronoi_volume_A3": 14.6, "from_the_nearest_Ru_site_A": 0.16, "Bader_charge_e": 0.37}, "emptiest_Ru_site_before_it_was_emptied": {"height_A": 1.95, "neighbours_A": {"Ru": [2.53, 2.53, 2.59, 2.6, 2.6, 2.67, 2.67, 2.7, 2.7, 2.81, 2.93, 2.93]}, "next_atom_beyond_those_A": 3.66, "Voronoi_volume_A3": 13.6}, "nearest_atom_to_that_site_now_A": 2.38, "Re_to_that_A": 2.38, "over_the_lowest_form_eV": {"r²SCAN": 0.65}}, {"form": "G", "Re": {"height_A": 2.89, "neighbours_A": {"Ru": [2.57, 2.59, 2.61, 2.62, 2.63, 2.64, 2.69, 2.73, 2.76, 2.78, 2.95]}, "next_atom_beyond_those_A": 3.73, "Voronoi_volume_A3": 14.8, "from_the_nearest_Ru_site_A": 0.07, "Bader_charge_e": 0.33}, "emptiest_Ru_site_before_it_was_emptied": {"height_A": 1.31, "neighbours_A": {"Ru": [2.62, 2.64, 2.64, 2.65, 2.65, 2.67, 2.67, 2.7, 2.7, 2.71, 2.71, 2.81]}, "next_atom_beyond_those_A": 3.66, "Voronoi_volume_A3": 13.6}, "nearest_atom_to_that_site_now_A": 2.5, "Re_to_that_A": 2.59, "over_the_lowest_form_eV": {"r²SCAN": 0.9}}], "lowest_form_over_the_lowest_state_of_Re_here_eV": {"r²SCAN": 1.55, "PBEsol": 1.7, "RPBE": 1.49}, "main_hops": [{"hop": 1, "between_forms": ["one that isn't listed", "C"], "atoms_that_move_A": [["Ru", 2.25]], "Ru_at_the_top": {"height_A": 0.93, "neighbours_A": {"Ru": [2.37, 2.44, 2.52, 2.54]}, "next_atom_beyond_those_A": 2.84, "Voronoi_volume_A3": 16.6, "Bader_charge_e": 0.04}, "top_over_the_lowest_form_eV": {"r²SCAN": 2.18}}, {"hop": 2, "between_forms": ["F", "C"], "atoms_that_move_A": [["Re", 2.24]], "Re_at_the_top": {"height_A": 0.92, "neighbours_A": {"Ru": [2.39, 2.43, 2.49, 2.52]}, "next_atom_beyond_those_A": 2.85, "Voronoi_volume_A3": 16.5, "Bader_charge_e": 0.34}, "top_over_its_two_ends_eV": {"r²SCAN": [1.57, 2.11]}, "top_over_the_lowest_form_eV": {"r²SCAN": 2.23}}, {"hop": 3, "between_forms": ["D", "F"], "atoms_that_move_A": [["Ru", 2.24]], "Ru_at_the_top": {"height_A": 2.19, "neighbours_A": {"Ru": [2.45, 2.45, 2.57, 2.62, 2.63, 3.04], "Re": [2.84]}, "next_atom_beyond_those_A": 3.1, "Voronoi_volume_A3": 16.9, "Bader_charge_e": 0.03}, "top_over_its_two_ends_eV": {"r²SCAN": [1.69, 1.63]}, "top_over_the_lowest_form_eV": {"r²SCAN": 2.28}}, {"hop": 4, "between_forms": ["E", "one that isn't listed"], "atoms_that_move_A": [["Ru", 2.32]], "Ru_at_the_top": {"height_A": 2.07, "neighbours_A": {"Re": [2.42], "Ru": [2.46, 2.56, 2.57, 2.59]}, "next_atom_beyond_those_A": 2.91, "Voronoi_volume_A3": 16.7, "Bader_charge_e": -0.01}, "top_over_the_lowest_form_eV": {"r²SCAN": 2.62}}, {"hop": 5, "between_forms": ["E", "G"], "atoms_that_move_A": [["Re", 2.31]], "Re_at_the_top": {"height_A": 2.03, "neighbours_A": {"Ru": [2.44, 2.45, 2.53, 2.54, 2.57]}, "next_atom_beyond_those_A": 2.83, "Voronoi_volume_A3": 16.6, "Bader_charge_e": 0.36}, "top_over_its_two_ends_eV": {"r²SCAN": [2.09, 1.81]}, "top_over_the_lowest_form_eV": {"r²SCAN": 2.71}}], "lowest_route_along_[1-210]": {"hops_in_a_repeat": 6, "repeat_A": {"[1-210]": 2.7, "[10-1-1]": 0.0}, "highest_hop": 3, "migration_barrier_eV": {"r²SCAN": 2.28, "PBEsol": 2.36, "RPBE": 2.1}}, "lowest_route_along_[10-1-1]": {"hops_in_a_repeat": 12, "repeat_A": {"[1-210]": 0.0, "[10-1-1]": 6.33}, "highest_hop": 5, "migration_barrier_eV": {"r²SCAN": 2.71, "PBEsol": 2.79, "RPBE": 2.52}}}, {"defect": "Re as an interstitial, or on a site beside an interstitial Ru atom", "not_calculated": "The learned potential put this defect's forms, and any routes that it found, over 1 eV above another's."}], "result": {"in the perfect crystal": {"carried_in_r²SCAN_by": "Re in place of Ru, with one Ru vacancy", "activation_energy_eV": {"r²SCAN": 5.3, "PBEsol": 5.6, "RPBE": 4.95}}, "along [1-210]": {"carried_in_r²SCAN_by": "Re in place of Ru, with one Ru vacancy", "activation_energy_eV": {"r²SCAN": 3.83, "PBEsol": 4.05, "RPBE": 3.58}}, "along [10-1-1]": {"carried_in_r²SCAN_by": "Re in place of Ru, with one Ru vacancy", "activation_energy_eV": {"r²SCAN": 4.27, "PBEsol": 4.48, "RPBE": 4.01}}, "segregation_energy_eV_negative_if_bound": {"r²SCAN": -0.05, "PBEsol": -0.05, "RPBE": -0.05}, "easiest_top_over_the_lowest_state_in_the_perfect_crystal_eV": {"r²SCAN": 3.78, "PBEsol": 4.0, "RPBE": 3.54}, "easiest_direction_less_the_perfect_crystal_eV": {"r²SCAN": -1.47, "PBEsol": -1.55, "RPBE": -1.36}, "agreement": "The methods agree on the sign. In r²SCAN, PBEsol and RPBE the activation energy is lower along the boundary. They span 0.19 eV, or 12% of the largest.", "with_the_segregation_energy_counted": {"about": "That difference plus the segregation energy is the change in the activation energy of the flux of Re, while it's dilute and in equilibrium with the perfect crystal. A strongly bound one soon fills its sites, and then gains less.", "easiest_direction_less_the_perfect_crystal_eV": {"r²SCAN": -1.52, "PBEsol": -1.6, "RPBE": -1.41}, "agreement": "The methods agree on the sign. In r²SCAN, PBEsol and RPBE that flux has a lower activation energy along the boundary. They span 0.19 eV, or 12% of the largest."}, "log10_rates": {"about": "The common logarithm of (kT/h) exp(−E/kT), per second, with that activation energy as E. The prefactor is assumed, and entropies and correlation are left out, so it may be off by a few powers of ten.", "at_100_C": {"easiest direction": {"r²SCAN": -38.8, "PBEsol": -41.8, "RPBE": -35.5, "spread": 6.3}, "perfect crystal": {"r²SCAN": -58.7, "PBEsol": -62.7, "RPBE": -54.0, "spread": 8.7}}, "at_400_C": {"easiest direction": {"r²SCAN": -15.5, "PBEsol": -17.2, "RPBE": -13.7, "spread": 3.5}, "perfect crystal": {"r²SCAN": -26.5, "PBEsol": -28.8, "RPBE": -23.9, "spread": 4.9}}}}, "structures": {"of": "Re in place of Ru, with one Ru vacancy, at the boundary, relaxed in r²SCAN", "cell_A": [[5.4082, 6.3328, 0.0], [-5.4082, 6.3328, 0.0], [0.0, 0.0, 25.3881]], "boundary_at_z_A": 12.69, "symbols": "Ru Ru Ru Ru Ru Ru Ru Ru Ru Ru Ru Ru Ru Ru Ru Ru Ru Ru Ru Ru Ru Ru Ru Ru Ru Ru Ru Ru Ru Ru Ru Ru Ru Ru Ru Ru Ru Ru Ru Ru Ru Ru Ru Ru Ru Ru Ru Ru Ru Ru Ru Ru Ru Ru Ru Ru Ru Ru Ru Ru Ru Ru Ru Ru Ru Ru Ru Ru Ru Ru Ru Ru Ru Ru Ru Ru Ru Ru Ru Ru Ru Ru Ru Ru Ru Ru Ru Ru Ru Ru Ru Ru Ru Ru Ru Ru Ru Ru Ru Ru Ru Ru Ru Ru Ru Ru Ru Ru Ru Ru Ru Ru Ru Ru Ru Ru Ru Ru Ru Ru Ru Ru Ru Ru Ru Ru Re", "lowest_form_A": [[-2.7, 10.18, 0.0], [-2.7, 7.59, 0.0], [-1.35, 12.03, 1.31], [-1.35, 9.3, 1.95], [-1.35, 9.3, 23.44], [-1.35, 12.03, 24.08], [0.0, 3.85, 0.0], [0.0, 1.26, 0.0], [1.35, 5.7, 1.31], [1.35, 2.97, 1.95], [1.35, 2.97, 23.44], [1.35, 5.7, 24.08], [0.0, 10.18, 0.0], [0.0, 7.59, 0.0], [1.35, 12.03, 1.31], [1.35, 9.3, 1.95], [1.35, 9.3, 23.44], [1.35, 12.03, 24.08], [2.7, 10.18, 0.0], [2.7, 7.59, 0.0], [4.06, 12.03, 1.31], [4.06, 9.3, 1.95], [4.06, 9.3, 23.44], [4.06, 12.03, 24.08], [-2.7, 7.3, 2.93], [-2.7, 11.05, 3.46], [-1.35, 9.06, 4.54], [-1.35, 6.48, 5.04], [-2.71, 10.8, 6.1], [-2.7, 8.2, 6.64], [-1.36, 12.51, 7.7], [-1.36, 9.92, 8.18], [-2.7, 7.93, 9.29], [-1.33, 9.7, 10.75], [-1.33, 6.96, 11.4], [-2.66, 8.81, 12.7], [-2.72, 11.4, 12.68], [-1.34, 6.96, 14.0], [-1.33, 9.7, 14.64], [-2.7, 11.68, 15.56], [-2.7, 7.93, 16.1], [-1.35, 9.92, 17.21], [-1.36, 12.52, 17.7], [-2.7, 8.2, 18.75], [-2.71, 10.79, 19.29], [-1.35, 6.47, 20.35], [-1.35, 9.06, 20.85], [-2.7, 11.05, 21.93], [-2.7, 7.3, 22.45], [0.0, 0.97, 2.93], [0.0, 4.72, 3.46], [1.35, 2.73, 4.55], [1.35, 0.14, 5.04], [0.0, 4.45, 6.12], [0.0, 1.86, 6.65], [1.36, 6.17, 7.71], [1.36, 3.59, 8.22], [0.0, 1.6, 9.31], [-0.01, 5.35, 9.81], [1.29, 3.35, 10.86], [1.34, 0.66, 11.4], [0.0, 4.96, 12.7], [1.34, 0.66, 13.99], [1.29, 3.34, 14.54], [0.0, 5.34, 15.57], [0.0, 1.6, 16.08], [1.36, 3.6, 17.16], [1.36, 6.18, 17.69], [0.0, 1.86, 18.74], [0.0, 4.45, 19.27], [1.36, 0.14, 20.35], [1.35, 2.73, 20.84], [0.0, 4.72, 21.93], [0.0, 0.97, 22.45], [0.0, 7.3, 2.93], [0.0, 11.05, 3.46], [1.35, 9.06, 4.54], [1.35, 6.48, 5.04], [0.0, 10.8, 6.09], [0.0, 8.19, 6.64], [1.36, 12.52, 7.69], [1.35, 9.93, 8.18], [0.0, 7.93, 9.26], [0.01, 11.7, 9.8], [1.33, 9.7, 10.74], [1.33, 6.96, 11.4], [0.0, 8.82, 12.7], [0.01, 11.43, 12.7], [1.34, 6.96, 14.0], [1.34, 9.7, 14.64], [0.0, 11.7, 15.6], [0.0, 7.93, 16.13], [1.36, 9.92, 17.21], [1.36, 12.52, 17.7], [0.0, 8.19, 18.75], [0.0, 10.8, 19.3], [1.35, 6.47, 20.35], [1.36, 9.06, 20.85], [0.0, 11.05, 21.93], [0.0, 7.3, 22.45], [2.7, 7.3, 2.93], [2.7, 11.05, 3.46], [4.06, 9.06, 4.55], [4.06, 6.48, 5.04], [2.71, 10.8, 6.1], [2.71, 8.2, 6.65], [4.05, 12.52, 7.7], [4.06, 9.93, 8.22], [2.71, 7.93, 9.3], [2.71, 11.68, 9.83], [4.12, 9.67, 10.85], [4.09, 7.0, 11.4], [2.68, 8.82, 12.69], [2.72, 11.41, 12.7], [4.08, 7.0, 13.99], [4.12, 9.67, 14.54], [2.71, 11.68, 15.56], [2.71, 7.93, 16.1], [4.06, 9.93, 17.16], [4.05, 12.51, 17.69], [2.71, 8.2, 18.75], [2.71, 10.79, 19.29], [4.06, 6.47, 20.35], [4.06, 9.06, 20.84], [2.71, 11.05, 21.93], [2.7, 7.3, 22.45], [-2.7, 11.69, 9.84]], "top_of_the_easiest_route_A": [[-2.7, 10.18, 0.0], [-2.7, 7.59, 0.0], [-1.35, 12.03, 1.31], [-1.35, 9.3, 1.95], [-1.35, 9.3, 23.44], [-1.35, 12.03, 24.08], [0.0, 3.85, 0.0], [0.0, 1.26, 0.0], [1.35, 5.7, 1.31], [1.35, 2.97, 1.95], [1.35, 2.97, 23.44], [1.35, 5.7, 24.08], [0.0, 10.18, 0.0], [0.0, 7.59, 0.0], [1.35, 12.03, 1.31], [1.35, 9.3, 1.95], [1.35, 9.3, 23.44], [1.35, 12.03, 24.08], [2.7, 10.18, 0.0], [2.7, 7.59, 0.0], [4.06, 12.03, 1.31], [4.06, 9.3, 1.95], [4.06, 9.3, 23.44], [4.06, 12.03, 24.08], [-2.7, 7.3, 2.92], [-2.7, 11.06, 3.46], [-1.35, 9.07, 4.54], [-1.34, 6.47, 5.03], [-2.68, 10.8, 6.1], [-2.69, 8.21, 6.63], [-1.37, 12.5, 7.69], [-1.33, 9.93, 8.19], [-2.68, 7.98, 9.3], [-2.11, 10.89, 10.5], [-1.37, 6.89, 11.42], [-2.75, 11.44, 12.94], [-1.38, 6.99, 14.0], [-1.36, 9.66, 14.57], [-2.72, 11.67, 15.62], [-2.72, 7.93, 16.11], [-1.37, 9.93, 17.2], [-1.36, 12.52, 17.71], [-2.71, 8.19, 18.76], [-2.71, 10.79, 19.3], [-1.36, 6.47, 20.35], [-1.36, 9.06, 20.85], [-2.71, 11.05, 21.94], [-2.71, 7.3, 22.46], [0.0, 0.97, 2.93], [0.0, 4.72, 3.45], [1.36, 2.74, 4.54], [1.36, 0.15, 5.03], [0.0, 4.46, 6.09], [0.02, 1.87, 6.64], [1.36, 6.22, 7.72], [1.38, 3.61, 8.18], [-0.01, 1.59, 9.26], [-0.02, 5.35, 9.76], [1.19, 3.32, 10.74], [1.37, 0.61, 11.39], [-0.08, 2.44, 12.68], [-0.01, 5.03, 12.74], [1.35, 0.65, 13.98], [1.37, 3.32, 14.58], [-0.0, 5.34, 15.59], [-0.0, 1.59, 16.14], [1.34, 3.59, 17.2], [1.34, 6.18, 17.71], [-0.01, 1.86, 18.76], [-0.01, 4.46, 19.3], [1.35, 0.14, 20.35], [1.35, 2.73, 20.85], [-0.0, 4.72, 21.94], [-0.0, 0.97, 22.46], [0.0, 7.3, 2.93], [0.01, 11.06, 3.45], [1.36, 9.06, 4.54], [1.36, 6.47, 5.05], [0.01, 10.79, 6.09], [0.01, 8.2, 6.64], [1.39, 12.54, 7.68], [1.37, 9.92, 8.17], [0.02, 7.92, 9.29], [0.06, 11.7, 9.74], [1.38, 9.72, 10.73], [1.39, 6.85, 11.35], [-0.02, 8.79, 12.52], [-0.04, 11.39, 12.67], [1.29, 7.03, 14.0], [1.32, 9.67, 14.59], [-0.01, 11.67, 15.59], [-0.02, 7.93, 16.12], [1.34, 9.93, 17.2], [1.34, 12.52, 17.7], [-0.01, 8.19, 18.76], [-0.01, 10.79, 19.3], [1.35, 6.47, 20.35], [1.35, 9.06, 20.85], [-0.0, 11.05, 21.94], [-0.0, 7.3, 22.46], [2.71, 7.3, 2.94], [2.71, 11.05, 3.45], [4.07, 9.06, 4.54], [4.07, 6.48, 5.04], [2.71, 10.8, 6.07], [2.72, 8.18, 6.64], [4.06, 12.53, 7.66], [4.06, 9.92, 8.15], [2.7, 7.89, 9.23], [2.75, 11.7, 9.76], [4.0, 9.69, 10.74], [4.02, 6.92, 11.36], [2.74, 8.78, 12.68], [2.68, 11.37, 12.74], [4.05, 6.99, 14.04], [4.04, 9.68, 14.65], [2.68, 11.68, 15.59], [2.68, 7.93, 16.14], [4.05, 9.92, 17.21], [4.04, 12.51, 17.7], [2.69, 8.19, 18.76], [2.7, 10.79, 19.3], [4.05, 6.47, 20.35], [4.05, 9.06, 20.85], [2.7, 11.05, 21.94], [2.7, 7.3, 22.46], [-2.61, 8.9, 12.47]]}, "run_times": ["search for forms and paths on the learned potential PET-MAD, 14 runs (95 to 128 atoms): 2 to 2,117 s each on 8 vCPUs (AMD EPYC, Intel Xeon).", "search for forms and paths on the learned potential PET-MAD, 2 runs (127 to 129 atoms): 913 to 7,472 s each on 16 vCPUs (AMD EPYC).", "force constants on the learned potential PET-MAD, from which DFT's optimiser starts, 12 runs (127 to 128 atoms): 31 to 174 s each on 8 vCPUs (AMD EPYC, Intel Xeon).", "r²SCAN relaxations of forms, paths and saddles in the DFT code, 13 runs (127 to 128 atoms): 14 to 147 s each on one H100.", "r²SCAN single point, with a search for lower electronic states, in the DFT code, 15 runs (127 to 128 atoms): 40 to 64 s each on one H100.", "PBEsol stresses of the perfect crystal, for its lattice, in the DFT code (2 atoms): 13 s on 16 vCPUs (AMD EPYC).", "PBEsol single point, with a search for lower electronic states, in the DFT code, 7 runs (127 to 128 atoms): 20 to 24 s each on one H100.", "RPBE stresses of the perfect crystal, for its lattice, in the DFT code (2 atoms): 13 s on 16 vCPUs (AMD EPYC).", "RPBE single point, with a search for lower electronic states, in the DFT code, 7 runs (127 to 128 atoms): 21 to 29 s each on one H100.", "r²SCAN single point, with a search for lower electronic states, in the DFT code (128 atoms): 682 s on 16 vCPUs (AMD EPYC).", "PBEsol single point, with a search for lower electronic states, in the DFT code (128 atoms): 284 s on 16 vCPUs (AMD EPYC).", "RPBE single point, with a search for lower electronic states, in the DFT code (128 atoms): 331 s on 16 vCPUs (AMD EPYC).", "r²SCAN relaxations of forms, paths and saddles in the DFT code, 14 runs (95 to 96 atoms): 264 to 792 s each on 8 vCPUs (AMD EPYC 9755).", "r²SCAN single point, with a search for lower electronic states, in the DFT code, 8 runs (95 to 96 atoms): 676 to 1,490 s each on 8 vCPUs (AMD EPYC, AMD EPYC 9755).", "PBEsol single point, with a search for lower electronic states, in the DFT code, 6 runs (95 to 96 atoms): 238 to 812 s each on 8 vCPUs (AMD EPYC, AMD EPYC 9755).", "RPBE single point, with a search for lower electronic states, in the DFT code, 6 runs (95 to 96 atoms): 251 to 635 s each on 8 vCPUs (AMD EPYC, AMD EPYC 9755)."]}